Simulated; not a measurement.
{"reaction": "MoO2Cl2 + SiHCl3 → MoO2(SiCl3)Cl + HCl", "what": "Silylation in the gas: the SiCl3 of SiHCl3 takes the place of Cl on Mo, and that leaves with its H.", "about": "One reaction of two uncharged molecules in the gas. The first is a precursor for atomic layer or chemical vapour deposition, a fragment of one or the product of its earlier exchanges, and the other a co-reactant, etchant, by-product or radical that it may meet. Such reactions run where doses overlap, and are only analogues of those on a surface. The reaction was listed by rule, so the same pair may react faster in another way, and its molecules may never have been made. Each is taken as a monomer, though some, such as BH3 and many of Al's, dimerise. Formulas show which atoms are joined, and no multiple bonds.", "method": {"program": "PySCF 2.15.1, in Gaussian basis sets with density fitting. Elements beyond Kr have scalar-relativistic core potentials, and lighter ones no relativity.", "search": "The learned potential OrbMol-v2 searched each molecule's shapes, conformers and spins. It sought the path from random guesses with the bonds half made, and by drawing the free molecules together, and followed each saddle down on both sides. Isomers of one complex are taken to interconvert freely.", "structures": "The lowest few forms of each molecule and the lowest path's saddles were relaxed in ωB97X-D3(BJ), in def2-TZVP with def2-SVP on C and H. So were that path's intermediates, and the reactants' complex and the deepest one where the potential binds them by over 34 kJ/mol, in one whole spin. That functional also gave the harmonic vibrations (by finite differences), the dipoles, the Mayer bond orders and the Hirshfeld charges, whose free atoms are spherical, spin-restricted Hartree–Fock ones.", "energies": "Single points on those structures in def2-TZVPD, with no counterpoise correction. ωB97M-V is the main method, and each molecule has the spin that is lowest in it. Open shells are unrestricted, and so is a singlet saddle, pair's complex or molecule with a partly filled d shell, where ωB97X-D3(BJ) finds that lower. Those states were tested for stability only in that functional, from which the others start. The d⁰ molecules of Cr, Ru and Os were tested too, unless a doubt says otherwise, but are taken as open shells only where all four functionals prefer that by 8 kJ/mol or more, since exact exchange favours it. Other singlet molecules are restricted and untested. r²SCAN has no exact exchange, and usually puts barriers too low. Spin–orbit coupling is left out, but for the levels of free O, OH and halogen atoms, which are from separate first-order PBE0 runs in our DFT code.", "CCSD(T)": "On restricted Hartree–Fock orbitals with a frozen core, in def2-TZVPP, plus MP2's change on going to def2-QZVPP. It isn't extrapolated to a complete basis. Transition metals' outer s and p shells, and the d shells of Ga to Br and In to I, are correlated in these valence bases with no counterpoise correction, which overbinds their saddles and complexes (by up to 26 kJ/mol, or 39%, in a few tests in MP2).", "thermal_terms": "Ideal gases at 1 bar, of rigid rotors with unscaled harmonic vibrations, each in one conformer. The entropy of modes under about 100 cm⁻¹ is damped by Grimme's formula. All the methods share these terms.", "rates": "Transition-state theory from the free reactants over each saddle, with Eckart's tunnelling. That is in series with their meeting, as hard spheres 5 Å across, and with the products' parting, by detailed balance with such a meeting (or for a single product, with its falling apart at kT/h). They're forward rates, in the limit of high pressure, with any complex in a steady state. An error of 10 kJ/mol changes one eightfold at 300 °C. The shared entropies' error can be tenfold too, and isn't in the spread."}, "known_errors": ["Against measurements on small molecules, ωB97M-V missed three of our five marks. Its reaction enthalpies are off by 7 kJ/mol on average (8%) in 27 cases with no transition metal, which passed, and by 20 (24%) in 14 with one, which missed. Its 16 rates of abstraction are off threefold on average, which passed. Its 12 other rates are off twentyfold, and their changes between like cases by 106%, which missed. The worst are its only two of transition metals: Ti(NMe2)4 with NH3 is ten million times too slow, for no known reason, and Fe(CO)4 with H2, which changes spin, 20,000 times too fast. Its 20 activation energies are off by 7 kJ/mol (42%), which missed. In that order CCSD(T), which lacks that Ti case, is off by 6%, 16%, elevenfold, eightfold and 21%. Four more cases have no calculated rate. Nearly all the rates are of silanes and germanes, and none is of Mo, W, Ru, Rh or Ir, nor of an exchange between centres, a silylation, an addition to an oxo or a transfer of O.", "In 47 random cases with a rate, most of them small, a separate search from other random starts gave one over ten times higher in 1 (2%), by 300,000 times, and over ten times lower in 2.", "DFT refines only the potential's lowest saddle for a stage, unless that fails. "], "molecules": {"MoO2Cl2": {"spin": "singlet", "reacting_bonds": ["Mo–Cl 2.24 Å, order 1.00"], "charges_e": ["Mo +0.89"], "dipole_D": 1.02, "symmetry_number": 2}, "SiHCl3": {"spin": "singlet", "reacting_bonds": ["H–Si 1.47 Å, order 0.94"], "dipole_D": 0.83, "symmetry_number": 3}, "MoO2(SiCl3)Cl": {"spin": "singlet", "reacting_bonds": ["Mo–Si 2.53 Å, order 0.89"], "charges_e": ["Mo +0.77"], "dipole_D": 1.07, "symmetry_number": 1}, "HCl": {"spin": "singlet", "reacting_bonds": ["H–Cl 1.28 Å, order 0.99"], "dipole_D": 1.26, "symmetry_number": 1}}, "reaction_enthalpy_at_298_K_kJ_mol": {"ωB97M-V": 112.3, "PW6B95-D3(BJ)": 113.1, "PBE0-D3(BJ)": 109.2, "r²SCAN-D4": 126.1, "CCSD(T)": 114.9, "range": "16.9 kJ/mol, 15% of their mean size", "signs": "agree"}, "of_which_zero_point_kJ_mol": -7.4, "reaction_entropy_at_298_K_J_mol_K": -8.4, "ωB97M-V_reaction_free_energy_at_1_bar_kJ_mol": {"100 °C": 116.5, "200 °C": 118.8, "300 °C": 121.2, "400 °C": 123.7}, "paths": [{"whole_spin": "singlet", "tries": 192, "path": "The lowest found. A lower one may exist.", "stages": [{"saddle_between": "the reactants' complex and the products' complex, by descents in DFT", "imaginary_mode_cm-1": "581i", "enthalpy_over_the_free_reactants_at_298_K_kJ_mol": {"ωB97M-V": 179.7, "PW6B95-D3(BJ)": 169.8, "PBE0-D3(BJ)": 156.8, "r²SCAN-D4": 163.9, "CCSD(T)": 173.5, "range": "22.9 kJ/mol, 14% of their mean size", "signs": "agree"}, "of_which_zero_point_kJ_mol": -7.1, "entropy_at_298_K_J_mol_K": -162.6, "parting": ["Mo–Cl 2.55 Å, order 0.55", "H–Si 1.92 Å, order 0.18"], "forming": ["Mo–Si 2.70 Å, order 0.64", "H–Cl 1.46 Å, order 0.54"], "other_bonds_between_the_two": ["Mo–H 1.99 Å, order 0.19"], "charge_on_the_first_reactants_atoms_e": -0.05, "structure_Å": "Mo 0.00 0.00 0.00; Cl -1.57 1.39 0.91; Cl -1.89 -0.48 -1.64; O 1.29 0.94 -0.49; O 0.50 -1.01 1.23; Cl 1.23 -1.70 -3.47; Si 1.13 -1.98 -1.46; H -0.56 -1.08 -1.58; Cl 0.25 -3.76 -1.07; Cl 3.00 -1.95 -0.71"}]}], "rates": {"°C": [100, 200, 300, 400], "log10_rate_constant_cm3_per_molecule_and_s": {"ωB97M-V": [-40.1, -34.7, -31.2, -28.7], "PW6B95-D3(BJ)": [-38.7, -33.6, -30.3, -28.0], "PBE0-D3(BJ)": [-36.9, -32.2, -29.1, -26.9], "r²SCAN-D4": [-37.9, -33.0, -29.8, -27.5], "CCSD(T)": [-39.2, -34.1, -30.7, -28.2], "range": [3.2, 2.5, 2.1, 1.8]}, "ωB97M-V_log10_chance_per_collision": [-30.5, -25.2, -21.7, -19.2], "ωB97M-V_limited_at_300_°C_by": "a saddle", "ωB97M-V_tunnelling_factor_at_the_highest_saddle": [1.2, 1.1, 1.1, 1.1]}, "doubts": ["Some of these results are doubtful; see the notes after them."], "notes_on_the_results": {"doubts": ["In ωB97X-D3(BJ) MoO2(SiCl3)Cl has a singlet form at least 41 kJ/mol lower, in which a new Si–O bond has formed, so it may not last."]}, "run_times": ["search over shapes, conformers and spins, with the learned potential OrbMol-v2, 4 runs (2 to 8 atoms): 10 to 29 s each on 4 vCPUs (AMD EPYC).", "ωB97X-D3(BJ) relaxations and vibrations, and single points in four functionals, in PySCF, 3 runs (5 to 8 atoms): 83 to 945 s each on 8 vCPUs (Intel Xeon).", "ωB97X-D3(BJ) relaxations and vibrations, and single points in four functionals, in PySCF (2 atoms): 8 s on 4 vCPUs (AMD EPYC).", "search for a reaction's path, with the learned potential OrbMol-v2, 2 runs (10 atoms): 191 to 283 s each on 16 vCPUs (AMD EPYC).", "ωB97X-D3(BJ) saddle search and vibrations, and single points in four functionals, in PySCF (10 atoms): 2,758 s on 16 vCPUs (Intel Xeon).", "CCSD(T) in a triple-zeta basis, and MP2 in that and a quadruple-zeta one, in PySCF (10 atoms): 2,303 s on 32 vCPUs (Intel Xeon).", "CCSD(T) in a triple-zeta basis, and MP2 in that and a quadruple-zeta one, in PySCF (5 atoms): 304 s on 8 vCPUs (AMD EPYC).", "CCSD(T) in a triple-zeta basis, and MP2 in that and a quadruple-zeta one, in PySCF, 2 runs (2 to 5 atoms): 4 to 143 s each on 4 vCPUs (AMD EPYC).", "CCSD(T) in a triple-zeta basis, and MP2 in that and a quadruple-zeta one, in PySCF (8 atoms): 2,007 s on 16 vCPUs (AMD EPYC)."]}